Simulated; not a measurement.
{"formula": "Ca2AgIn7", "space_group": "P-4m2", "property": "Bader charges", "method": {"name": "r²SCAN, with Bader's analysis of the density", "program": "our DFT code", "known_error": "In our tests on over 100 crystals, our DFT code's and VASP's mean charges of an element differed by 0.01 e in the median, and by about 0.3 e at most, in perchlorates, where our DFT code's match a calculation with all the electrons."}, "notes": ["Sites are numbered by element in the order of the structure's list, and are given only where an element's atoms differ by 0.05 e or more.", "A Bader charge is not an oxidation state: in a salt it's usually smaller, and in an alloy it also counts how the atoms share the space.", "Our own script averages the atoms' charges, and gives any maximum of the density on a bond between two like atoms of a non-metal or metalloid to those atoms.", "Electrons between the atoms, as in an electride, count as an atom's unless the density has a maximum there."], "structure": {"cell": {"a": 4.626, "c": 12.499}, "sites": [["Ca", "2g", 0, 0.5, 0.2305], ["Ag", "1a", 0, 0, 0], ["In", "1b", 0.5, 0.5, 0], ["In", "1c", 0.5, 0.5, 0.5], ["In", "1d", 0, 0, 0.5], ["In", "2g", 0, 0.5, 0.6456], ["In", "2g", 0, 0.5, 0.8661]], "relaxed_in": "r²SCAN", "starting_structure": "a guess, made by putting other elements into another crystal's structure, and relaxing or resizing it with learned potentials"}, "values": {"mean_charges_e": {"Ca": 1.42, "Ag": -0.53, "In": -0.33}, "charges_of_unlike_sites_e": {"In1": -0.12, "In2": -0.12, "In3": -0.13, "In4": -0.51, "In5": -0.47}, "mean_basin_volumes_Å3": {"Ca": 17.3, "Ag": 25.5, "In": 29.6}}, "ground_state": {"method": "r²SCAN", "program": "our DFT code", "energy_above_hull_meV_per_atom": 64, "magnetic_order": "none"}, "run_times": {"this_property": ["Our DFT code, r²SCAN single point with Bader charges (10 atoms, 324 k-points): 54 s on 4 vCPUs (Intel Xeon)."]}}